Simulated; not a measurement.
{"material": "I-4 ZnGa₂Te₄(100) on F-43m LuNiSb(100)", "family": "junctions of semiconductors and insulators", "design": {"substrate": "LuNiSb", "film": "ZnGa2Te4", "fit": 1}, "method": "One abrupt interface between two stoichiometric slabs in vacuum, at 0 K, with the film strained to the substrate. Indices are on the axes of each space group's standard setting. Each crystal was relaxed beforehand in r²SCAN+rVV10 in VASP. The learned potential PET-MAD ranked its faces and endings, and with D3 chose the arrangement, and but for magnetic metals and some other magnets set the film's thinning and inner displacements and each slab's far face, which DFT holds as they are. r²SCAN+rVV10 in our DFT code (PAW, 480 eV, dipole correction) relaxed up to 6 Å on each side of the interface, and the same atoms of each slab alone, for up to three pairs of endings. The values are those of the pair with the highest work of separation less the cost of its two cuts, which is the potential's less what the bare slabs gain in DFT. Band edges are those of the unstrained bulk crystals in HSE06, plus any spin–orbit shift from r²SCAN in VASP, lined up by the atoms' potentials in each slab's middle, and followed to the interface along any field there.", "check_against_measurements": {"summary": "The valence offsets were compared with published measurements on 103 pairs, whatever face was measured, and the conduction offsets on 40, many of them derived from measured gaps. They were 0.91 and 0.93 eV off (root mean square). Half of the valence offsets were within 0.38 eV, but 19 missed by over 1 eV, and the worst by 3.9 eV. Sorted afterwards, those with a face that is said to be made neutral by a partly filled plane, or with a warning of a field, did no better than predicting no change, and those with a gap of over 6 eV were about 1.2 eV off. The work and the dipole are unchecked. About a fifth of the library was added after this comparison: most of its magnets, ordered alloys and semimetals, every crystal of over 24 atoms, and those with Pr, Nd or a noble gas.", "properties": {"valence offset": {"bar": "missed, with a mean error in a change of 0.92 eV, against a bar of 0.35 and 1.76 for predicting no change", "least_change_taken_as_resolved": "0.95 eV"}, "conduction offset": {"bar": "missed, with a mean error in a change of 0.70 eV, against a bar of 0.35 and 1.42 for predicting no change", "least_change_taken_as_resolved": "0.95 eV"}}}, "known_limit": "Where our DFT code holds a lanthanide's 4f shell in the core, it uses pslibrary's PAW files with an added f projector. That projector was set by agreement with VASP, so a repeat in VASP isn't wholly independent. Our DFT code often warns that a k-mesh, which is shifted off Γ, lacks the crystal's symmetry. For 107 bulk crystals with that warning, the HSE06 gaps were within 0.1 eV of VASP's. Its effect on the slabs is untested.", "warnings": ["The 4f electrons of Lu are held in the core, as for a trivalent atom, by pslibrary's PAW files with an added f projector that was set by agreement with VASP.", "Nothing tests how far the two crystals would react in time, or whether this interface could be grown. Other faces, endings or oxygen contents can give very different values."], "caution": "Some of these results are doubtful; see the notes after them.", "substrate": {"formula": "LuNiSb", "space_group": "F-43m", "lattice_lengths_A": [6.199, 6.199, 6.199], "face": "(100)", "cells_in_the_ending": 2, "outer_planes_before_relaxing": "Ni, Lu₂Sb₂ at 1.5 Å", "on_the_relaxed_bare_face": "each element's outermost atom lies at a depth of 0.0 Å for Ni, 1.1 Å for Sb and 1.2 Å for Lu", "hse06_gap_eV": 0.34, "r2scan_rvv10_gap_without_spin_orbit_coupling_eV": 0.32, "spin_orbit_coupling_included": true, "bare_ionisation_energy_eV": 3.75, "bare_electron_affinity_eV": 3.4}, "film": {"formula": "ZnGa2Te4", "space_group": "I-4", "lattice_lengths_A": [5.977, 5.977, 11.822], "face": "(100)", "cells_in_the_ending": 1, "outer_planes_before_relaxing": "Te₂, ZnGa₂ at 1.6 Å, Te₄ at 3.1 Å (the cut goes through a plane of Te₄, and leaves it partly filled, with Te₂)", "on_the_relaxed_bare_face": "each element's outermost atom lies at a depth of 0.0 Å for Te, 1.5 Å for Ga and 2.0 Å for Zn", "note": "The lattice lengths are the unstrained crystal's, and the bare levels the strained film's.", "hse06_gap_eV": 1.54, "r2scan_rvv10_gap_without_spin_orbit_coupling_eV": 1.39, "spin_orbit_coupling_included": true, "bare_ionisation_energy_eV": 5.71, "bare_electron_affinity_eV": 4.17}, "fit": "1 cell of ZnGa₂Te₄(100) on 4 of LuNiSb(100), with [010] along [001], in 76.8 Å² and 152 atoms; the film is strained by +4.9% and +3.7% in the plane and −4.1% along its normal", "values": {"valence_offset_eV": -0.53, "conduction_offset_eV": 0.67, "work_of_separation_J_per_m2": 1.06, "shortest_distance_across_A": 2.44, "interface_dipole_eV": 1.43, "alignment": "straddling (type I), with the lower conduction edge in LuNiSb and the higher valence edge in LuNiSb"}, "standard_errors": {}, "definitions": {"valence_offset_eV": "The film's valence edge less the substrate's.", "conduction_offset_eV": "The film's conduction edge less the substrate's.", "work_of_separation_J_per_m2": "The energy to part the interface into two relaxed slabs, with the film still strained.", "shortest_distance_across_A": "The shortest distance between an atom of the substrate and one of the film.", "interface_dipole_eV": "How far joining raises the film's levels against the substrate's, from where a common vacuum level puts them."}, "search": ["the learned potential PET-MAD, with D3's dispersion, relaxed 32 placings, and has a work of separation of 1.07 J/m² for this one", "LuNiSb(100) is made neutral by a partly filled outer plane, and ends, before relaxing and in 2 cells of its face, in Ni, Lu₂Sb₂ at 1.5 Å", "ZnGa₂Te₄ ends, before relaxing and in one cell of its face, in Te₂, ZnGa₂ at 1.6 Å, Te₄ at 3.1 Å (the cut goes through a plane of Te₄, and leaves it partly filled, with Te₂)"], "other_endings": [], "bonding": "shortest distance across 2.44 Å (Ga–Ni, the film's atom first); contacts within 1.17 times their covalent radii and 0.7 Å of both atoms' shortest: Ga–Ni 1.3 per nm² at 2.44 Å, Te–Ni 2.6 per nm² at 2.53–2.58 Å, Te–Lu 2.6 per nm² at 2.88–2.93 Å", "structure": {"cell_A": [[4.383, 4.383, 0.0], [-8.766, 8.766, 0.0], [0.0, 0.0, 64.0]], "symbols": "Ni Lu Sb Lu Sb Ni Ni Lu Sb Lu Sb Ni Ni Lu Sb Lu Sb Ni Ni Lu Sb Lu Sb Ni Ni Lu Sb Lu Sb Ni Ni Lu Sb Lu Sb Ni Ni Lu Sb Lu Sb Ni Ni Lu Sb Lu Sb Ni Ni Lu Sb Lu Sb Ni Ni Lu Sb Lu Sb Ni Ni Lu Sb Lu Sb Ni Ni Lu Sb Lu Sb Ni Ni Lu Sb Lu Sb Ni Ni Lu Sb Lu Sb Ni Ni Lu Sb Lu Sb Ni Ni Lu Sb Lu Sb Ni Te Te Zn Ga Ga Te Te Te Te Zn Ga Ga Te Te Te Te Zn Ga Ga Te Te Te Te Zn Ga Ga Te Te Te Te Zn Ga Ga Te Te Te Te Zn Ga Ga Te Te Te Te Zn Ga Ga Te Te Te Te Zn Ga Ga Te Te", "substrate_atoms": 96, "positions_from_the_learned_potential_A": [[-0.0, 6.57, 7.75], [-2.26, 6.57, 8.97], [-0.0, 4.37, 8.9], [-2.13, 2.19, 8.98], [-4.38, 4.39, 8.9], [-2.19, 4.38, 10.52], [2.19, 4.38, 10.52], [0.0, 8.76, 12.05], [-2.19, 2.19, 12.05], [-0.0, 4.39, 12.05], [2.19, 2.19, 12.05], [0.0, 6.57, 13.59], [0.0, 2.19, 13.59], [-2.19, 6.57, 15.14], [0.0, 4.38, 15.14], [-2.19, 2.19, 15.14], [0.0, 0.0, 15.14], [-2.19, 4.38, 16.69], [2.19, 4.38, 16.69], [-4.38, 4.38, 18.24], [-2.19, 2.19, 18.24], [0.0, 4.38, 18.24], [2.19, 2.19, 18.24], [0.0, 6.57, 19.79], [0.0, 2.19, 19.79], [-2.19, 6.57, 21.34], [0.0, 4.38, 21.34], [-2.19, 2.19, 21.34], [0.0, 0.0, 21.34], [-2.19, 4.38, 22.89], [2.19, 4.38, 22.89], [-4.38, 4.38, 24.44], [-2.19, 2.19, 24.44], [0.0, 4.38, 24.44], [2.19, 2.19, 24.44], [0.0, 6.57, 25.99], [0.0, 2.19, 25.99], [-2.2, 6.55, 27.54], [0.0, 4.39, 27.56], [-2.18, 2.19, 27.56], [-0.0, 0.0, 27.56], [-2.18, 4.36, 29.1], [2.19, 4.4, 29.1], [-4.35, 13.01, 30.75], [-2.11, 2.17, 30.76], [-0.01, 4.44, 30.68], [2.14, 2.22, 30.62], [0.11, 1.94, 32.15], [-4.38, 10.96, 7.75], [2.13, 2.19, 8.97], [-4.39, 8.75, 8.9], [-6.51, 6.57, 8.98], [-0.0, 0.01, 8.9], [-6.58, 8.76, 10.52], [-2.19, 8.76, 10.52], [-4.38, 13.14, 12.05], [-6.57, 6.57, 12.05], [-4.39, 8.77, 12.05], [-2.2, 6.57, 12.05], [-4.38, 10.96, 13.59], [-4.38, 6.57, 13.59], [2.19, 2.19, 15.14], [-4.38, 8.77, 15.14], [-6.57, 6.57, 15.14], [-4.38, 4.38, 15.14], [-6.57, 8.77, 16.69], [-2.19, 8.77, 16.69], [-8.77, 8.77, 18.24], [-6.57, 6.57, 18.24], [-4.38, 8.77, 18.24], [-2.19, 6.57, 18.24], [-4.38, 10.96, 19.79], [-4.38, 6.57, 19.79], [2.19, 2.19, 21.34], [-4.38, 8.77, 21.34], [-6.57, 6.57, 21.34], [-4.38, 4.38, 21.34], [-6.57, 8.77, 22.89], [-2.19, 8.77, 22.89], [-8.77, 8.77, 24.44], [-6.57, 6.57, 24.44], [-4.38, 8.77, 24.44], [-2.19, 6.57, 24.44], [-4.38, 10.96, 25.99], [-4.38, 6.57, 25.99], [2.19, 2.21, 27.54], [-4.38, 8.77, 27.51], [-6.57, 6.58, 27.51], [0.0, 8.74, 27.54], [-6.58, 8.79, 29.04], [-2.18, 8.75, 29.03], [-0.02, 8.62, 30.68], [-6.5, 6.59, 30.53], [-4.37, 8.92, 30.59], [-2.3, 6.55, 30.63], [-4.45, 6.62, 32.03], [3.82, 4.91, 56.25], [-0.6, 4.81, 56.16], [-5.07, 12.11, 54.28], [-0.47, 6.42, 54.22], [-0.56, 2.59, 54.78], [-2.83, 7.11, 53.34], [-2.7, 11.44, 53.32], [1.72, 7.01, 53.01], [1.5, 2.74, 53.03], [-2.8, 4.94, 51.73], [-7.12, 9.22, 51.74], [-2.77, 9.27, 51.74], [3.72, 4.88, 50.41], [-0.48, 4.86, 50.4], [-4.96, 9.14, 50.21], [-0.58, 9.32, 50.21], [-4.97, 11.45, 48.88], [-0.56, 7.04, 48.87], [-0.58, 2.67, 48.87], [-2.85, 7.07, 47.55], [-7.05, 7.05, 47.53], [1.61, 6.95, 47.35], [1.61, 2.75, 47.34], [-2.78, 4.88, 46.01], [-7.13, 9.23, 46.01], [-2.77, 9.25, 46.0], [3.72, 4.88, 44.68], [-0.48, 4.86, 44.66], [-4.96, 9.14, 44.48], [-0.58, 9.32, 44.47], [-4.97, 11.45, 43.14], [-0.56, 7.04, 43.14], [-0.58, 2.67, 43.14], [-2.85, 7.07, 41.81], [-7.05, 7.05, 41.8], [1.61, 6.95, 41.61], [1.61, 2.75, 41.61], [-2.78, 4.88, 40.28], [-7.13, 9.23, 40.27], [-2.77, 9.25, 40.27], [3.72, 4.88, 38.94], [-0.48, 4.86, 38.93], [-4.96, 9.14, 38.75], [-0.58, 9.32, 38.74], [-5.14, 11.44, 37.35], [-0.42, 7.02, 37.47], [-0.52, 2.65, 37.39], [-2.79, 7.23, 36.39], [-2.98, 11.71, 35.9], [1.7, 6.92, 35.86], [1.48, 2.75, 35.69], [-3.16, 5.0, 35.28], [-7.71, 9.35, 33.92], [-2.87, 9.37, 34.76], [-4.95, 8.7, 33.4], [-0.59, 9.04, 33.51]], "relaxed_positions_A": [[0.0, 6.57, 7.75], [-2.26, 6.57, 8.97], [-0.0, 4.37, 8.9], [-2.13, 2.19, 8.98], [-4.38, 4.39, 8.9], [-2.19, 4.38, 10.52], [2.19, 4.38, 10.52], [0.0, 8.76, 12.05], [-2.19, 2.19, 12.05], [-0.0, 4.39, 12.05], [2.19, 2.19, 12.05], [0.0, 6.57, 13.59], [0.0, 2.19, 13.59], [-2.19, 6.57, 15.14], [0.0, 4.38, 15.14], [-2.19, 2.19, 15.14], [0.0, 0.0, 15.14], [-2.19, 4.38, 16.69], [2.19, 4.38, 16.69], [-4.38, 4.38, 18.24], [-2.19, 2.19, 18.24], [0.0, 4.38, 18.24], [2.19, 2.19, 18.24], [0.0, 6.57, 19.79], [0.0, 2.19, 19.79], [-2.19, 6.57, 21.34], [0.0, 4.38, 21.34], [-2.19, 2.19, 21.34], [0.0, 0.0, 21.34], [-2.19, 4.38, 22.89], [2.19, 4.38, 22.89], [-4.38, 4.38, 24.44], [-2.19, 2.19, 24.44], [0.0, 4.38, 24.44], [2.19, 2.19, 24.44], [0.0, 6.57, 25.99], [0.0, 2.19, 25.99], [-2.2, 6.56, 27.54], [0.0, 4.39, 27.55], [-2.18, 2.19, 27.56], [-0.0, -0.0, 27.55], [-2.17, 4.37, 29.09], [2.18, 4.39, 29.09], [-4.37, 13.01, 30.72], [-2.12, 2.16, 30.72], [-0.01, 4.43, 30.67], [2.14, 2.21, 30.62], [0.07, 1.95, 32.07], [-4.38, 10.96, 7.75], [2.13, 2.19, 8.97], [-4.39, 8.75, 8.9], [-6.51, 6.57, 8.98], [-0.0, 0.01, 8.9], [-6.58, 8.76, 10.52], [-2.19, 8.76, 10.52], [-4.38, 13.14, 12.05], [-6.57, 6.57, 12.05], [-4.39, 8.77, 12.05], [-2.2, 6.57, 12.05], [-4.38, 10.96, 13.59], [-4.38, 6.57, 13.59], [2.19, 2.19, 15.14], [-4.38, 8.77, 15.14], [-6.57, 6.57, 15.14], [-4.38, 4.38, 15.14], [-6.57, 8.77, 16.69], [-2.19, 8.77, 16.69], [-8.77, 8.77, 18.24], [-6.57, 6.57, 18.24], [-4.38, 8.77, 18.24], [-2.19, 6.57, 18.24], [-4.38, 10.96, 19.79], [-4.38, 6.57, 19.79], [2.19, 2.19, 21.34], [-4.38, 8.77, 21.34], [-6.57, 6.57, 21.34], [-4.38, 4.38, 21.34], [-6.57, 8.77, 22.89], [-2.19, 8.77, 22.89], [-8.77, 8.77, 24.44], [-6.57, 6.57, 24.44], [-4.38, 8.77, 24.44], [-2.19, 6.57, 24.44], [-4.38, 10.96, 25.99], [-4.38, 6.57, 25.99], [2.18, 2.2, 27.54], [-4.38, 8.78, 27.52], [-6.56, 6.58, 27.51], [0.0, 8.75, 27.53], [-6.58, 8.77, 29.05], [-2.17, 8.76, 29.04], [-0.02, 8.61, 30.66], [-6.5, 6.59, 30.54], [-4.36, 8.94, 30.62], [-2.32, 6.55, 30.61], [-4.43, 6.59, 32.03], [3.82, 4.9, 56.27], [-0.59, 4.8, 56.17], [-5.07, 12.1, 54.29], [-0.47, 6.41, 54.23], [-0.55, 2.58, 54.79], [-2.83, 7.09, 53.35], [-2.7, 11.43, 53.33], [1.72, 7.0, 53.03], [1.5, 2.73, 53.04], [-2.8, 4.93, 51.74], [-7.11, 9.21, 51.76], [-2.76, 9.26, 51.76], [3.73, 4.87, 50.43], [-0.47, 4.85, 50.41], [-4.96, 9.13, 50.23], [-0.58, 9.31, 50.22], [-4.96, 11.44, 48.89], [-0.56, 7.03, 48.89], [-0.57, 2.66, 48.88], [-2.85, 7.06, 47.56], [-7.05, 7.04, 47.54], [1.62, 6.94, 47.36], [1.61, 2.74, 47.35], [-2.77, 4.87, 46.02], [-7.13, 9.22, 46.02], [-2.76, 9.23, 46.02], [3.73, 4.87, 44.69], [-0.47, 4.85, 44.67], [-4.96, 9.13, 44.49], [-0.58, 9.31, 44.49], [-4.96, 11.44, 43.16], [-0.56, 7.03, 43.15], [-0.57, 2.66, 43.15], [-2.85, 7.06, 41.82], [-7.05, 7.04, 41.81], [1.62, 6.94, 41.63], [1.61, 2.74, 41.62], [-2.77, 4.87, 40.29], [-7.13, 9.22, 40.28], [-2.76, 9.23, 40.28], [3.73, 4.87, 38.96], [-0.47, 4.85, 38.94], [-4.96, 9.13, 38.76], [-0.58, 9.31, 38.75], [-5.14, 11.42, 37.34], [-0.44, 7.01, 37.48], [-0.5, 2.64, 37.41], [-2.78, 7.24, 36.39], [-2.98, 11.72, 35.9], [1.71, 6.92, 35.88], [1.48, 2.75, 35.7], [-3.17, 5.0, 35.28], [-7.75, 9.38, 33.89], [-2.87, 9.4, 34.76], [-4.96, 8.69, 33.43], [-0.59, 8.99, 33.51]], "largest_force_eV_per_A": 0.038}, "notes_on_the_results": {"warnings": ["The slab of LuNiSb carries a field, by which its levels are put 0.33 eV higher at the interface than in its middle. The values are less sure for that.", "LuNiSb's bare levels, and so the dipole, are those of its partly filled plane, and may be far from a real surface's. So may the line-up, where the crystals hardly bond.", "ZnGa₂Te₄'s bare levels, and so the dipole, are those of its partly filled plane, and may be far from a real surface's. So may the line-up, where the crystals hardly bond.", "The joined cell has next to no gap in r²SCAN, so the offsets depend on how the states there are filled."]}, "run_times": ["structure search with the learned potential PET-MAD and D3 (152 atoms): 318 s on 16 vCPUs (AMD EPYC).", "r²SCAN+rVV10 potentials and edges of a bulk crystal in our DFT code (3 atoms): 5 s on 16 vCPUs (AMD EPYC).", "HSE06 band edges of a bulk crystal in our DFT code (3 atoms): 75 s on 16 vCPUs (AMD EPYC).", "r²SCAN+rVV10 potentials and edges of a bulk crystal in our DFT code (7 atoms): 7 s on 16 vCPUs (AMD EPYC).", "HSE06 band edges of a bulk crystal in our DFT code (7 atoms): 13 s on 16 vCPUs (AMD EPYC).", "r²SCAN+rVV10 relaxation of a slab in our DFT code (152 atoms): 3,880 s on 60 vCPUs (Intel Xeon).", "r²SCAN+rVV10 single point of a slab in our DFT code (152 atoms): 1,835 s on 60 vCPUs (Intel Xeon).", "r²SCAN+rVV10 relaxation of a slab in our DFT code (96 atoms): 1,186 s on 16 vCPUs (AMD EPYC).", "r²SCAN+rVV10 single point of a slab in our DFT code (96 atoms): 538 s on 16 vCPUs (AMD EPYC).", "r²SCAN+rVV10 relaxation of a slab in our DFT code (56 atoms): 89 s on 16 vCPUs (AMD EPYC).", "r²SCAN+rVV10 single point of a slab in our DFT code (56 atoms): 40 s on 16 vCPUs (AMD EPYC)."]}